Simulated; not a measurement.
{"formula": "Ba3Ni2Al2", "space_group": "Pbcm", "property": "plasma frequency and Fermi velocity", "method": {"name": "r²SCAN", "program": "The DFT code and BoltzTraP2 26.3.1", "known_error": "In our tests on 28 metals, its plasma frequencies missed the measured ones by 13% in the median and were mostly too high, most of all in the magnets Fe and FeSn, at 1.7 and 2.6 times the measured."}, "notes": ["BoltzTraP2 interpolated the bands from 880 irreducible k-points. The sums over the Fermi surface are at 300 K, without spin–orbit coupling. The plasma frequency is Drude's, unscreened. All electrons are taken to have one mean free path λ, which isn't calculated. Correlations that make electrons heavier are left out."], "caution": "The crystal's structure or ground state is in some doubt; see the notes after the results.", "structure": {"cell": {"a": 6.484, "b": 8.856, "c": 13.347}, "sites": [["Ba", "4d", 0.1978, 0.2252, 0.25], ["Ba", "8e", 0.342, 0.6026, 0.5933], ["Ni", "8e", 0.0976, 0.5275, 0.0822], ["Al", "4c", 0.1032, 0.25, 0], ["Al", "4d", 0.2586, 0.5781, 0.25]], "relaxed_in": "r²SCAN", "starting_structure": "a guess, made by putting other elements into a known structure and scaling its cell"}, "values": {"plasma_frequency_eV": 1.48, "rms_fermi_velocity_1e5_m_per_s": 1.8, "resistivity_times_mean_free_path_1e-16_ohm_m2": 44.6, "lowest_plasma_frequency_eV": 1.35, "highest_plasma_frequency_eV": 1.55, "resistivity_times_mean_free_path_along_best_axis_1e-16_ohm_m2": 42.3, "resistivity_times_mean_free_path_along_worst_axis_1e-16_ohm_m2": 49.5}, "ground_state": {"method": "r²SCAN", "program": "dft", "energy_above_hull_meV_per_atom": 300, "magnetic_order": "none"}, "notes_on_the_results": {"notes": ["The plasma frequency is 1.55 eV along b, 1.53 along c and 1.35 along a, with a root mean square of 1.48. On their own k-mesh, these sums have 0.71 states per eV and atom at the Fermi level.", "The resistivity times λ is 42.3 × 10⁻¹⁶ Ω m² along b, 42.8 along c and 49.5 along a, with a harmonic mean of 44.6.", "The remaining notes are on the crystal's structure and ground state.", "The crystal's relaxation moved far from the starting structure."]}, "run_times": {"this_property": ["r²SCAN single point with band energies, 12 runs (28 atoms, 72 k-points): from 28 s (bands at 28 k-points) to 3.6 min (bands at 320 k-points) on 16 vCPUs (Intel Xeon), summing to 23 min.", "BoltzTraP2, band interpolation and Boltzmann transport, 5 runs (28 atoms, 15 bands): from 4 s (28 irreducible k-points) to 9 s (880 irreducible k-points) on 4 vCPUs, summing to 30 s.", "Together these used 6.2 vCPU-hours."]}}